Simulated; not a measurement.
{"formula": "PbCr5S8", "space_group": "C2/m", "property": "plasma frequency and Fermi velocity", "method": {"name": "r²SCAN", "program": "The DFT code and BoltzTraP2 26.3.1", "known_error": "In our tests on 28 metals, its plasma frequencies missed the measured ones by 13% in the median and were mostly too high, most of all in the magnets Fe and FeSn, at 1.7 and 2.6 times the measured."}, "notes": ["BoltzTraP2 interpolated the bands from 842 irreducible k-points. The sums over the Fermi surface are at 300 K, without spin–orbit coupling. The plasma frequency is Drude's, unscreened. All electrons are taken to have one mean free path λ, which isn't calculated. Correlations that make electrons heavier are left out.", "These are the figures of the magnetic order that is given, and can change much with that order.", "The remaining notes are on the crystal's structure and ground state.", "Without a U, r²SCAN can turn an insulating sulfide or selenide with moments into a metal, as r²SCAN did GaV₄S₈ in our tests, though most such metals had no gap in HSE06 either.", "r²SCAN can give a metal moments that are too large, or that the real one lacks, and can choose the wrong order.", "r²SCAN's large moments on Cr made several metals' volumes over 5% too large in our tests."], "caution": "Some of these results are doubtful; see the notes after them.", "values": {"plasma_frequency_eV": 1.61, "rms_fermi_velocity_1e5_m_per_s": 2.72, "resistivity_times_mean_free_path_1e-16_ohm_m2": 89.2, "lowest_plasma_frequency_eV": 0.36, "highest_plasma_frequency_eV": 2.7, "resistivity_times_mean_free_path_along_best_axis_1e-16_ohm_m2": 41.5, "resistivity_times_mean_free_path_along_worst_axis_1e-16_ohm_m2": 495}, "structure": {"cell": {"a": 17.903, "b": 3.469, "c": 8.793, "beta": 105.27}, "sites": [["Pb", "2a", 0, 0, 0], ["Cr", "2c", 0, 0, 0.5], ["Cr", "4i", 0.2954, 0, 0.1678], ["Cr", "4i", 0.3387, 0, 0.5176], ["S", "4i", 0.0877, 0, 0.3356], ["S", "4i", 0.1707, 0, 0.9841], ["S", "4i", 0.2396, 0, 0.6591], ["S", "4i", 0.4238, 0, 0.3503]], "relaxed_in": "r²SCAN", "starting_structure": "a guess, made by putting other elements into another crystal's structure, and relaxing or resizing it with learned potentials"}, "ground_state": {"method": "r²SCAN", "program": "dft", "energy_above_hull_meV_per_atom": 0, "magnetic_order": "antiferromagnetic", "kind_of_order_is_decided_in_this_method": false}, "notes_on_the_results": {"notes": ["The plasma frequency is 2.70 eV along b, 0.58 at 17° from [101] and 0.36 at 21° from [10−1], with a root mean square of 1.61. On their own k-mesh, these sums have 0.25 states per eV and atom at the Fermi level.", "The resistivity times λ is 41.5 × 10⁻¹⁶ Ω m² along b, 133 at 23° from [101] and 495 at 16° from [10−1], with a harmonic mean of 89.2.", "Its free electrons move almost only along one direction. Such a metal often opens a gap by a Peierls distortion, which needs a larger cell or less symmetry than the relaxation allows.", "The remaining notes are on the crystal's structure and ground state.", "The magnetic order is undecided, since the lowest states are too close to rank with confidence."]}, "run_times": {"this_property": ["r²SCAN single point with band energies, 9 runs (28 atoms, 240 k-points, spin-polarised): from 40 s (bands at 56 k-points) to 3.9 min (bands at 320 k-points) on 16 vCPUs, summing to 21 min.", "BoltzTraP2, band interpolation and Boltzmann transport, 4 runs (28 atoms, 14 bands): from 3 s (56 irreducible k-points) to 7 s (842 irreducible k-points) on 4 vCPUs (AMD EPYC), summing to 19 s.", "Together these used 5.6 vCPU-hours."]}}